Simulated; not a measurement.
{"property": "ideal shear strength", "host": "Ga2O3", "host_structure": "corundum-type", "load": "shear on (0 0 0 1) along [1 -1 0 0]", "series": ["Ideal strengths of corundum-type Ga2O3", "The ideal strength of corundum-type crystals in shear on (0 0 0 1) along [1 -1 0 0]"], "definition": "The crystal's (0 0 0 1) planes, whose normal is z, are sheared evenly towards [1 -1 0 0], which is x, with its atoms and the other five stresses relaxed. The ideal strength is the first peak of the true stress against the engineering strain, along a path that keeps the cell's periodicity and the symmetry that the load leaves. It is an upper bound for a crystal with no defects, and real ones usually fail far below it.", "method": "r²SCAN, PBEsol and RPBE each relaxed the crystal and followed its own path, in VASP 6.6.1 (a patched build), in a cell of 10 atoms with 216 k-points and Gaussian smearing of 0.07 eV. All values are from plane waves to 600 eV and the PAW datasets Ga_h and O_GW_new. Stresses were corrected for the basis's Pulay stress. An optimiser of ours relaxed whatever the load's symmetry leaves free, until what was left should change the stress by about 1% or 0.02 GPa, though a point, even the peak, can be some 6% high where the crystal is about to give way. The highest point was then nudged, within that symmetry, and relaxed again more tightly. A fall of under 2% or 0.03 GPa isn't counted as a peak. The peak is the highest calculated point, so its strain can be off by half a step, and its stress can be about 2% low. HSE06 is a single point at r²SCAN's peak, on 64 k-points. Its stress is the slope of its energy along that path, with r²SCAN's change to the finer mesh added, so it only estimates its own peak. The runs had no spin. r²SCAN's path was tested near its highest stress, and further back if it was unstable there. The test took the phonons by finite displacements (Phonopy), at the 2 wavevectors of a supercell of 20 atoms with 48 k-points, and long waves in every direction from the elastic constants under that stress. It misses instabilities at other wavevectors, and any that has healed by that strain. Wavevectors are in the conventional cell's reciprocal vectors. Gaps are those on the k-mesh. There is no spin–orbit coupling, zero-point motion or temperature.", "known_errors": "On the cases calculated so far, the main method missed its check against published measurements, most of them taken from abstracts or at second hand: a crystal's lowest limit in shear differed from the stress at an indenter's first pop-in by 38% (1.9 GPa) at the median of 22 crystals, and was the higher in 12, and the order was right in 83% of the pairs whose measurements differ by over 30%. In a sample of cases, a finer k-mesh with less smearing moved most peaks by under 1%, but several metals' by up to 7%. Where a curve pauses, the mesh can also decide whether that pause counts as the first peak, and so change the value severalfold. Single points in a second code, our DFT code, on the same structures gave most peak stresses within 2%, and all over 1 GPa within 6%. Where PBEsol's peak was estimated in the same way as HSE06's, as a test, it missed that functional's own by 1% at the median, but by over 10% in a few cases.", "peak_stress_GPa": {"r2SCAN": 9.74, "PBEsol": 9.54, "RPBE": 5.89, "HSE06": 8.93}, "agreement": "The methods span 3.85 GPa, or 45% of their mean size.", "strain_at_the_peak_percent": {"r2SCAN": 21.0, "PBEsol": 21.0, "RPBE": 17.5}, "how_the_path_ends": {"r2SCAN, PBEsol and RPBE": "The stress passes through a smooth peak."}, "earlier_instability": "In r²SCAN no tested phonon or long wave is clearly unstable at a strain of 15.8%, where the stress is 97% of its highest.", "peak_stress_over_modulus_under_this_load_r2SCAN": 0.113, "unstrained_crystal": {"space_group": "R-3c (167)", "conventional_cell_to_which_the_indices_refer": {"r2SCAN": {"a_ang": 4.994, "c_ang": 13.461, "gamma": 120.0}, "PBEsol": {"a_ang": 5.007, "c_ang": 13.461, "gamma": 120.0}, "RPBE": {"a_ang": 5.102, "c_ang": 13.761, "gamma": 120.0}}, "modulus_under_this_load_from_the_elastic_constants_r2SCAN_GPa": 86, "the_same_from_a_parabola_through_the_path's_first_three_points_r2SCAN_GPa": 88, "structure_r2SCAN": {"cell_ang": [[1.442, 2.497, 4.487], [-2.884, 0.0, 4.487], [1.442, -2.497, 4.487]], "atoms_ang": ["Ga 0.000 0.000 4.785", "Ga 0.000 0.000 1.946", "Ga 0.000 0.000 8.676", "Ga 0.000 0.000 11.515", "O -1.571 0.758 7.852", "O 0.130 -1.740 7.852", "O 1.442 0.982 7.852", "O 1.571 -0.758 5.609", "O -0.130 1.740 5.609", "O -1.442 -0.982 5.609"]}}, "path_r2SCAN": {"columns": ["strain_percent", "stress_GPa", "energy_meV_per_atom", "volume_change_percent", "strain_along_z_percent", "the_Ga–O_bond_that_stretches_most_ang", "gap_eV"], "rows": ["0.0 | 0.0 | 0.0 | 0.0 | 0.0 | 2.076 | 3.46", "1.4 | 1.2 | 0.5 | 0.0 | 0.0 | 2.094 | 3.45", "3.5 | 2.89 | 3.1 | 0.1 | 0.1 | 2.123 | 3.43", "7.0 | 5.47 | 12.0 | 0.4 | 0.3 | 2.179 | 3.39", "10.5 | 7.62 | 25.7 | 0.9 | 0.6 | 2.247 | 3.33", "14.0 | 9.04 | 43.0 | 1.7 | 1.1 | 2.333 | 3.21", "14.9 | 9.21 | 47.4 | 2.0 | 1.3 | 2.36 | 3.16", "15.8 | 9.42 | 52.1 | 2.2 | 1.5 | 2.386 | 3.12", "17.5 | 9.65 | 61.8 | 2.8 | 1.9 | 2.442 | 3.03", "21.0 | 9.74 | 81.1 | 4.3 | 2.9 | 2.564 | 2.84", "24.5 | 9.62 | 100.4 | 5.9 | 4.2 | 2.692 | 2.67", "28.0 | 9.31 | 119.4 | 7.8 | 5.7 | 2.826 | 2.52"]}, "tests_of_stability_r2SCAN": {"columns": ["strain_percent", "lowest_phonon", "stiffness_of_the_softest_long_wave_GPa"], "rows": ["15.8 | 2.56 THz at Γ | 20.7"]}, "path_PBEsol_strain_percent_and_stress_GPa": "0.0 0.0; 1.4 1.1; 3.5 2.68; 7.0 5.13; 10.5 7.16; 14.0 8.62; 17.5 9.36; 21.0 9.54; 24.5 9.42; 28.0 9.14", "path_RPBE_strain_percent_and_stress_GPa": "0.0 0.0; 1.4 0.84; 3.5 2.05; 7.0 3.84; 10.5 5.16; 14.0 5.82; 17.5 5.89; 19.2 5.77; 21.0 5.64", "at_the_highest_stress_r2SCAN": {"space_group": "C2/c (15)", "stresses_xx_yy_zz_yz_xz_xy_GPa_tension_positive": [-0.01, 0.0, 0.0, 0.0, 9.74, 0.0], "bonds_in_the_cell_with_their_lengths_unstrained_and_here_ang": ["4 Ga–O: 2.08 to 2.56", "4 Ga–O: 2.08 to 2.12", "4 Ga–O: 1.93 to 1.94", "4 Ga–O: 1.93 to 1.91", "4 Ga–O: 1.93 to 1.88", "4 Ga–O: 2.08 to 1.93"], "structure": {"cell_ang": [[2.448, 2.423, 4.617], [-2.07, 0.0, 4.617], [2.448, -2.423, 4.617]], "atoms_ang": ["Ga 1.110 -0.036 4.977", "Ga 0.303 -0.036 1.948", "Ga 1.717 0.036 8.873", "Ga 2.523 0.036 11.903", "O 0.065 0.763 8.172", "O 1.727 -1.660 7.987", "O 3.155 0.952 8.080", "O 2.762 -0.763 5.679", "O 1.100 1.660 5.863", "O -0.328 -0.952 5.771"]}}, "gaps_there_on_HSE06's_mesh_eV": {"HSE06": 3.96, "r2SCAN": 2.88}, "run_times": ["r²SCAN relaxation of the crystal, in VASP (10 atoms): 427 s on 32 vCPUs (AMD EPYC).", "r²SCAN relaxations along the path, in VASP, 2 runs (10 atoms): 497 to 1,269 s each on 32 vCPUs (AMD EPYC, Intel Xeon).", "HSE06 single point at the peak, in VASP (10 atoms): 2,355 s on 32 vCPUs (Intel Xeon).", "r²SCAN single point at the peak, in VASP (10 atoms): 54 s on 32 vCPUs (AMD EPYC).", "r²SCAN phonons and stiffness of the unstrained crystal, in VASP (20 atoms): 2,253 s on 32 vCPUs (AMD EPYC).", "r²SCAN phonons and stiffness of the strained crystal, in VASP (20 atoms): 5,407 s on 32 vCPUs (AMD EPYC).", "PBEsol relaxation of the crystal, in VASP (10 atoms): 76 s on 32 vCPUs (AMD EPYC).", "PBEsol relaxations along the path, in VASP (10 atoms): 373 s on 32 vCPUs (Intel Xeon).", "RPBE relaxation of the crystal, in VASP (10 atoms): 84 s on 32 vCPUs (AMD EPYC).", "RPBE relaxations along the path, in VASP (10 atoms): 534 s on 32 vCPUs (AMD EPYC)."]}